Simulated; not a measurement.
{"material": "Pmmn Cu₃Al(001) on P6₃/mmc MoSe₂(0001)", "family": "metals on semiconductors and insulators", "design": {"substrate": "MoSe2", "film": "Cu3Al", "fit": 1}, "method": "One abrupt interface between two stoichiometric slabs in vacuum, at 0 K, with the film strained to the substrate. Indices are on the axes of each space group's standard setting. Each crystal was relaxed beforehand in r²SCAN+rVV10 in VASP. The learned potential PET-MAD ranked its faces and endings, and with D3 chose the arrangement, and but for magnetic metals and some other magnets set the film's thinning and inner displacements and each slab's far face, which DFT holds as they are. r²SCAN+rVV10 in our DFT code (PAW, 480 eV, dipole correction) relaxed up to 6 Å on each side of the interface, and the same atoms of each slab alone, for up to three pairs of endings. The values are those of the pair with the highest work of separation less the cost of its two cuts, which is the potential's less what the bare slabs gain in DFT. Band edges are those of the unstrained bulk crystals in HSE06, plus any spin–orbit shift from r²SCAN in VASP, lined up by the atoms' potentials in each slab's middle, and followed to the interface along any field there.", "check_against_measurements": {"summary": "The barriers were compared with published measurements on 249 pairs, whatever face was measured and with a pair's two barriers related by its measured gap, and were 0.45 eV off for electrons and 0.53 for holes (root mean square), with the largest misses on wide gaps. Their differences between two substrates under one metal beat predicting none, though for electrons only narrowly without the gaps of over 5 eV, but those between two metals on one substrate didn't: they were 0.44 eV off against 0.38, though 70% of those measured at 0.2 eV or more had the right sign. The works were compared with those of 62 pairs, mostly from liquid drops on ceramics or glass and then raised by 28% (the median by which the solid metals' calculated surface energies exceed their liquids' measured surface tensions), and were 0.76 J/m² too high on average, most of all on nitrides, SiC and diamond, and their differences were worse than predicting none (1.04 against 0.54 J/m²). The dipole is unchecked. Where two metals' barriers were calculated to differ by 0.65 eV or more, the measured difference was typically a third of that, so a ranking of metals is the calculation's, and may not hold in real contacts. The 25 electron barriers that were calculated at 0.6 eV or less, with 1.5 eV or more for holes, were 0.5 eV too low on average. About a fifth of the library was added after this comparison: most of its magnets, ordered alloys and semimetals, every crystal of over 24 atoms, and those with Pr, Nd or a noble gas. Eleven electron barriers with those metals, seven of them Cr's, were then 0.77 eV off, or 0.43 without Cr on BN, which was 2.2 eV too low. Three more were stopped unfinished.", "properties": {"electron barrier": {"bar": "missed, with an error in a change of substrate of 0.63 eV, against a bar of 0.40 and 1.31 for predicting no change", "least_change_taken_as_resolved": "0.65 eV"}, "hole barrier": {"bar": "missed, with an error in a change of substrate of 0.80 eV, against a bar of 0.40 and 1.71 for predicting no change", "least_change_taken_as_resolved": "0.8 eV"}}, "failed": {"a barrier's change between two metals on one substrate": "an error of 0.44 eV, against a bar of 0.40 and 0.38 for predicting no change", "work of separation": "an error in a change of 1.04 J/m², against a bar of 0.45 and 0.54 for predicting no change"}}, "known_limit": "Against measurements of liquid metals on crystals with a gap, this method's works of separation did worse than predicting no change. They are those of ideal, clean faces, and can be many times the measured ones, above all on diamond, SiC and nitrides.", "warnings": ["Nothing tests how far the two crystals would react in time, or whether this interface could be grown. Other faces, endings or oxygen contents can give very different values."], "substrate": {"formula": "MoSe2", "space_group": "P6_3/mmc", "lattice_lengths_A": [3.31, 3.31, 13.126], "face": "(0001)", "cells_in_the_ending": 1, "outer_planes_before_relaxing": "Se, Mo at 1.7 Å", "on_the_relaxed_bare_face": "each element's outermost atom lies at a depth of 0.0 Å for Se and 1.7 Å for Mo", "hse06_gap_eV": 1.4, "r2scan_rvv10_gap_without_spin_orbit_coupling_eV": 1.0, "spin_orbit_coupling_included": true, "bare_ionisation_energy_eV": 5.4, "bare_electron_affinity_eV": 4.0}, "film": {"formula": "Cu3Al", "space_group": "Pmmn", "lattice_lengths_A": [4.175, 5.096, 4.498], "face": "(001)", "cells_in_the_ending": 1, "outer_planes_before_relaxing": "Cu₂, CuAl at 0.8 Å, CuAl at 2.3 Å", "on_the_relaxed_bare_face": "each element's outermost atom lies at a depth of 0.0 Å for Cu and 0.6 Å for Al", "note": "The lattice lengths are the unstrained crystal's, and the bare levels the strained film's.", "bare_work_function_eV": 4.8}, "fit": "4 cells of Cu₃Al(001) on 9 of MoSe₂(0001), with [2-10] along [11-20], in 85.4 Å² and 204 atoms; the film is strained by +3.0% and −2.6% in the plane and +0.4% along its normal", "values": {"electron_barrier_eV": 0.56, "hole_barrier_eV": 0.84, "work_of_separation_J_per_m2": 0.63, "shortest_distance_across_A": 2.43, "interface_dipole_eV": 0.25}, "standard_errors": {}, "definitions": {"electron_barrier_eV": "The substrate's conduction edge less the Fermi level.", "hole_barrier_eV": "The Fermi level less the substrate's valence edge.", "work_of_separation_J_per_m2": "The energy to part the interface into two relaxed slabs, with the film still strained.", "shortest_distance_across_A": "The shortest distance between an atom of the substrate and one of the film.", "interface_dipole_eV": "How far joining raises the film's levels against the substrate's, from where a common vacuum level puts them."}, "search": ["the learned potential PET-MAD, with D3's dispersion, relaxed 32 placings of 2 pairs of endings, and has a work of separation of 1.06 J/m² for this one", "MoSe₂ ends, before relaxing and in one cell of its face, in Se, Mo at 1.7 Å", "Cu₃Al ends, before relaxing and in one cell of its face, in Cu₂, CuAl at 0.8 Å, CuAl at 2.3 Å"], "other_endings": ["in the same DFT with Cu₃Al ending in CuAl, Cu₂ at 0.8 Å, Cu₂ at 2.2 Å, which ranks 0.12 J/m² behind: electron barrier 0.50 eV, hole barrier 0.90 eV, dipole +0.04 eV and work of separation 0.55 J/m², with a bare work function of 4.54 eV for Cu₃Al and Al–Se nearest across (its joined cell's furthest atom, of Al, moved 0.25 Å)"], "bonding": "shortest distance across 2.43 Å (Cu–Se, the film's atom first); contacts within 1.17 times their covalent radii and 0.7 Å of both atoms' shortest: Cu–Se 9.4 per nm² at 2.43–2.88 Å", "structure": {"cell_A": [[9.93, 0.0, 0.0], [-4.965, 8.6, 0.0], [0.0, 0.0, 50.4]], "symbols": "Se Mo Se Se Mo Se Se Mo Se Se Mo Se Se Mo Se Se Mo Se Se Mo Se Se Mo Se Se Mo Se Se Mo Se Se Mo Se Se Mo Se Se Mo Se Se Mo Se Se Mo Se Se Mo Se Se Mo Se Se Mo Se Se Mo Se Se Mo Se Se Mo Se Se Mo Se Se Mo Se Se Mo Se Se Mo Se Se Mo Se Se Mo Se Se Mo Se Se Mo Se Se Mo Se Se Mo Se Se Mo Se Se Mo Se Se Mo Se Se Mo Se Se Mo Se Cu Cu Cu Al Al Cu Cu Cu Cu Cu Cu Al Al Cu Cu Cu Cu Cu Cu Al Al Cu Cu Cu Cu Cu Cu Al Al Cu Cu Cu Cu Cu Cu Al Al Cu Cu Cu Cu Cu Cu Al Al Cu Cu Cu Cu Cu Cu Al Al Cu Cu Cu Cu Cu Cu Al Al Cu Cu Cu Cu Cu Cu Al Al Cu Cu Cu Cu Cu Cu Al Al Cu Cu Cu Cu Cu Cu Al Al Cu Cu Cu Cu Cu Cu Al Al Cu Cu Cu", "substrate_atoms": 108, "positions_from_the_learned_potential_A": [[1.66, 0.96, 6.65], [0.0, 1.91, 8.31], [1.66, 0.95, 9.95], [0.0, 1.91, 13.24], [1.66, 0.96, 14.9], [0.0, 1.91, 16.56], [1.66, 0.96, 19.8], [0.0, 1.91, 21.46], [1.66, 0.96, 23.12], [0.03, 1.9, 26.41], [1.7, 0.95, 28.06], [0.02, 1.92, 29.66], [0.0, 3.82, 6.65], [-1.65, 4.78, 8.31], [0.0, 3.82, 9.95], [-1.66, 4.78, 13.24], [0.0, 3.82, 14.9], [-1.66, 4.78, 16.56], [0.0, 3.82, 19.8], [-1.66, 4.78, 21.46], [0.0, 3.82, 23.12], [-1.64, 4.79, 26.41], [0.04, 3.83, 28.03], [-1.63, 4.76, 29.67], [-1.65, 6.69, 6.65], [-3.31, 7.64, 8.31], [-1.65, 6.69, 9.95], [-3.31, 7.64, 13.24], [-1.66, 6.69, 14.9], [-3.31, 7.64, 16.56], [-1.66, 6.69, 19.8], [-3.31, 7.64, 21.46], [-1.66, 6.69, 23.12], [-3.28, 7.64, 26.41], [-1.62, 6.71, 28.07], [-3.3, 7.64, 29.74], [4.97, 0.96, 6.65], [3.31, 1.91, 8.31], [4.97, 0.95, 9.95], [3.31, 1.91, 13.24], [4.96, 0.96, 14.9], [3.31, 1.91, 16.56], [4.96, 0.96, 19.8], [3.31, 1.91, 21.46], [4.96, 0.96, 23.12], [3.33, 1.9, 26.38], [5.0, 0.96, 28.03], [3.37, 1.92, 29.68], [3.31, 3.82, 6.65], [1.66, 4.78, 8.31], [3.31, 3.82, 9.95], [1.66, 4.78, 13.24], [3.31, 3.82, 14.9], [1.66, 4.78, 16.56], [3.31, 3.82, 19.8], [1.66, 4.78, 21.46], [3.31, 3.82, 23.12], [1.68, 4.77, 26.37], [3.33, 3.82, 28.04], [1.69, 4.78, 29.69], [1.66, 6.69, 6.65], [0.0, 7.64, 8.31], [1.66, 6.69, 9.95], [0.0, 7.64, 13.24], [1.66, 6.69, 14.9], [0.0, 7.64, 16.56], [1.66, 6.69, 19.8], [0.0, 7.64, 21.46], [1.66, 6.69, 23.12], [0.02, 7.64, 26.38], [1.68, 6.68, 28.04], [0.06, 7.67, 29.69], [8.28, 0.96, 6.65], [6.62, 1.91, 8.31], [8.28, 0.95, 9.95], [6.62, 1.91, 13.24], [8.27, 0.96, 14.9], [6.62, 1.91, 16.56], [8.27, 0.96, 19.8], [6.62, 1.91, 21.46], [8.27, 0.96, 23.12], [6.65, 1.91, 26.38], [8.28, 0.94, 28.06], [6.63, 1.9, 29.7], [6.62, 3.82, 6.65], [4.97, 4.78, 8.31], [6.62, 3.82, 9.95], [4.96, 4.78, 13.24], [6.62, 3.82, 14.9], [4.96, 4.78, 16.56], [6.62, 3.82, 19.8], [4.96, 4.78, 21.46], [6.62, 3.82, 23.12], [4.99, 4.78, 26.39], [6.62, 3.81, 28.06], [4.97, 4.77, 29.7], [4.97, 6.69, 6.65], [3.31, 7.64, 8.31], [4.97, 6.69, 9.95], [3.31, 7.64, 13.24], [4.96, 6.69, 14.9], [3.31, 7.64, 16.56], [4.96, 6.69, 19.8], [3.31, 7.64, 21.46], [4.96, 6.69, 23.12], [3.34, 7.64, 26.39], [4.98, 6.68, 28.07], [3.32, 7.62, 29.69], [4.18, 7.59, 43.75], [5.42, 5.43, 43.75], [0.46, 1.14, 43.14], [-3.27, 7.59, 43.23], [8.53, 0.07, 41.6], [4.8, 6.51, 41.58], [1.08, 0.06, 40.88], [-2.65, 6.52, 40.88], [4.18, 7.59, 39.41], [5.42, 5.44, 39.41], [0.46, 1.14, 38.65], [-3.26, 7.59, 38.64], [8.53, 0.07, 37.21], [4.8, 6.52, 37.2], [1.07, 0.07, 36.43], [-2.64, 6.51, 36.43], [4.17, 7.6, 35.0], [5.42, 5.43, 35.0], [0.46, 1.14, 34.22], [-3.27, 7.59, 34.26], [8.52, 0.08, 32.74], [4.81, 6.52, 32.8], [1.08, 0.04, 32.07], [-2.66, 6.52, 32.08], [6.66, 3.29, 43.75], [7.9, 1.13, 43.75], [-2.03, 5.44, 43.14], [-0.79, 3.29, 43.23], [6.04, 4.36, 41.6], [7.28, 2.21, 41.58], [-1.4, 4.36, 40.88], [-0.17, 2.22, 40.88], [6.67, 3.29, 39.41], [7.9, 1.14, 39.41], [-2.02, 5.44, 38.65], [-0.78, 3.29, 38.64], [6.04, 4.37, 37.21], [7.29, 2.22, 37.2], [-1.4, 4.36, 36.41], [-0.16, 2.22, 36.41], [6.67, 3.28, 34.99], [7.9, 1.15, 34.98], [-2.03, 5.44, 34.23], [-0.78, 3.29, 34.17], [6.06, 4.35, 32.75], [7.27, 2.2, 32.67], [-1.42, 4.38, 32.04], [-0.16, 2.2, 32.04], [0.45, 5.44, 43.75], [1.7, 3.28, 43.75], [1.7, 7.59, 43.14], [2.94, 5.44, 43.23], [-0.16, 6.51, 41.6], [1.08, 4.36, 41.58], [2.32, 6.51, 40.88], [3.56, 4.37, 40.88], [0.46, 5.44, 39.41], [1.7, 3.29, 39.41], [1.7, 7.59, 38.65], [2.94, 5.44, 38.64], [-0.16, 6.52, 37.21], [1.08, 4.37, 37.2], [2.31, 6.52, 36.42], [3.56, 4.36, 36.41], [0.47, 5.43, 34.99], [1.7, 3.3, 34.98], [1.7, 7.59, 34.2], [2.94, 5.44, 34.2], [-0.17, 6.49, 32.75], [1.09, 4.37, 32.66], [2.37, 6.54, 32.02], [3.62, 4.39, 32.03], [2.93, 1.14, 43.75], [-0.78, 7.58, 43.75], [4.18, 3.29, 43.14], [5.42, 1.14, 43.23], [2.32, 2.22, 41.6], [3.56, 0.06, 41.58], [4.81, 2.21, 40.88], [6.04, 0.07, 40.88], [2.94, 1.14, 39.41], [-0.78, 7.59, 39.41], [4.18, 3.29, 38.65], [5.42, 1.14, 38.64], [2.32, 2.22, 37.21], [3.56, 0.07, 37.2], [4.81, 2.22, 36.41], [6.05, 0.07, 36.41], [2.94, 1.16, 35.0], [-0.77, 7.59, 35.0], [4.18, 3.29, 34.2], [5.42, 1.14, 34.18], [2.3, 2.22, 32.74], [3.54, 0.05, 32.78], [4.74, 2.18, 32.01], [5.97, 0.02, 32.01]], "relaxed_positions_A": [[1.66, 0.96, 6.65], [0.0, 1.91, 8.31], [1.66, 0.95, 9.95], [0.0, 1.91, 13.24], [1.66, 0.96, 14.9], [0.0, 1.91, 16.56], [1.66, 0.96, 19.8], [0.0, 1.91, 21.46], [1.66, 0.96, 23.12], [0.01, 1.89, 26.31], [1.67, 0.94, 27.97], [-0.0, 1.92, 29.61], [0.0, 3.82, 6.65], [-1.65, 4.78, 8.31], [0.0, 3.82, 9.95], [-1.66, 4.78, 13.24], [0.0, 3.82, 14.9], [-1.66, 4.78, 16.56], [0.0, 3.82, 19.8], [-1.66, 4.78, 21.46], [0.0, 3.82, 23.12], [-1.67, 4.79, 26.32], [0.01, 3.82, 27.93], [-1.64, 4.75, 29.62], [-1.65, 6.69, 6.65], [-3.31, 7.64, 8.31], [-1.65, 6.69, 9.95], [-3.31, 7.64, 13.24], [-1.66, 6.69, 14.9], [-3.31, 7.64, 16.56], [-1.66, 6.69, 19.8], [-3.31, 7.64, 21.46], [-1.66, 6.69, 23.12], [-3.31, 7.63, 26.33], [-1.65, 6.7, 27.98], [-3.32, 7.64, 29.68], [4.97, 0.96, 6.65], [3.31, 1.91, 8.31], [4.97, 0.95, 9.95], [3.31, 1.91, 13.24], [4.96, 0.96, 14.9], [3.31, 1.91, 16.56], [4.96, 0.96, 19.8], [3.31, 1.91, 21.46], [4.96, 0.96, 23.12], [3.31, 1.9, 26.28], [4.98, 0.96, 27.92], [3.34, 1.92, 29.6], [3.31, 3.82, 6.65], [1.66, 4.78, 8.31], [3.31, 3.82, 9.95], [1.66, 4.78, 13.24], [3.31, 3.82, 14.9], [1.66, 4.78, 16.56], [3.31, 3.82, 19.8], [1.66, 4.78, 21.46], [3.31, 3.82, 23.12], [1.65, 4.77, 26.26], [3.3, 3.82, 27.92], [1.65, 4.77, 29.58], [1.66, 6.69, 6.65], [0.0, 7.64, 8.31], [1.66, 6.69, 9.95], [0.0, 7.64, 13.24], [1.66, 6.69, 14.9], [0.0, 7.64, 16.56], [1.66, 6.69, 19.8], [0.0, 7.64, 21.46], [1.66, 6.69, 23.12], [-0.01, 7.64, 26.29], [1.65, 6.67, 27.92], [0.04, 7.66, 29.6], [8.28, 0.96, 6.65], [6.62, 1.91, 8.31], [8.28, 0.95, 9.95], [6.62, 1.91, 13.24], [8.27, 0.96, 14.9], [6.62, 1.91, 16.56], [8.27, 0.96, 19.8], [6.62, 1.91, 21.46], [8.27, 0.96, 23.12], [6.64, 1.92, 26.28], [8.26, 0.94, 27.96], [6.6, 1.9, 29.62], [6.62, 3.82, 6.65], [4.97, 4.78, 8.31], [6.62, 3.82, 9.95], [4.96, 4.78, 13.24], [6.62, 3.82, 14.9], [4.96, 4.78, 16.56], [6.62, 3.82, 19.8], [4.96, 4.78, 21.46], [6.62, 3.82, 23.12], [4.97, 4.79, 26.31], [6.61, 3.81, 27.96], [4.92, 4.75, 29.63], [4.97, 6.69, 6.65], [3.31, 7.64, 8.31], [4.97, 6.69, 9.95], [3.31, 7.64, 13.24], [4.96, 6.69, 14.9], [3.31, 7.64, 16.56], [4.96, 6.69, 19.8], [3.31, 7.64, 21.46], [4.96, 6.69, 23.12], [3.33, 7.64, 26.3], [4.96, 6.68, 27.98], [3.27, 7.61, 29.63], [4.18, 7.59, 43.85], [5.43, 5.43, 43.85], [0.46, 1.14, 43.24], [-3.26, 7.59, 43.34], [8.54, 0.07, 41.7], [4.81, 6.51, 41.69], [1.09, 0.06, 40.98], [-2.64, 6.52, 40.98], [4.19, 7.59, 39.52], [5.43, 5.44, 39.52], [0.47, 1.14, 38.76], [-3.26, 7.59, 38.74], [8.54, 0.07, 37.32], [4.81, 6.52, 37.3], [1.08, 0.08, 36.5], [-2.62, 6.51, 36.51], [4.18, 7.6, 35.1], [5.43, 5.43, 35.1], [0.47, 1.14, 34.27], [-3.25, 7.59, 34.32], [8.54, 0.08, 32.83], [4.82, 6.52, 32.89], [1.09, 0.04, 32.11], [-2.65, 6.52, 32.13], [6.67, 3.29, 43.85], [7.91, 1.13, 43.85], [-2.02, 5.44, 43.24], [-0.78, 3.29, 43.34], [6.05, 4.37, 41.7], [7.29, 2.21, 41.69], [-1.39, 4.36, 40.98], [-0.16, 2.22, 40.98], [6.68, 3.29, 39.52], [7.91, 1.14, 39.52], [-2.01, 5.44, 38.76], [-0.77, 3.29, 38.74], [6.05, 4.37, 37.32], [7.3, 2.22, 37.3], [-1.39, 4.36, 36.48], [-0.15, 2.22, 36.48], [6.69, 3.28, 35.08], [7.91, 1.16, 35.08], [-2.01, 5.44, 34.29], [-0.77, 3.29, 34.19], [6.07, 4.36, 32.85], [7.29, 2.21, 32.74], [-1.4, 4.38, 32.02], [-0.15, 2.21, 32.02], [0.46, 5.44, 43.85], [1.71, 3.28, 43.85], [1.71, 7.59, 43.24], [2.95, 5.44, 43.34], [-0.15, 6.52, 41.7], [1.09, 4.36, 41.69], [2.33, 6.51, 40.98], [3.57, 4.37, 40.98], [0.47, 5.44, 39.52], [1.71, 3.29, 39.52], [1.71, 7.59, 38.76], [2.95, 5.44, 38.74], [-0.15, 6.52, 37.32], [1.09, 4.37, 37.3], [2.32, 6.52, 36.5], [3.57, 4.36, 36.5], [0.47, 5.43, 35.08], [1.7, 3.3, 35.08], [1.71, 7.59, 34.29], [2.94, 5.44, 34.27], [-0.15, 6.51, 32.83], [1.11, 4.37, 32.75], [2.4, 6.55, 32.09], [3.65, 4.42, 32.08], [2.94, 1.14, 43.85], [-0.78, 7.58, 43.85], [4.19, 3.29, 43.24], [5.43, 1.14, 43.34], [2.33, 2.22, 41.7], [3.57, 0.06, 41.69], [4.82, 2.21, 40.98], [6.05, 0.07, 40.98], [2.95, 1.14, 39.52], [-0.78, 7.59, 39.52], [4.19, 3.29, 38.76], [5.43, 1.14, 38.74], [2.33, 2.22, 37.32], [3.57, 0.07, 37.3], [4.81, 2.22, 36.5], [6.06, 0.07, 36.5], [2.96, 1.15, 35.09], [-0.76, 7.59, 35.1], [4.19, 3.29, 34.29], [5.44, 1.15, 34.25], [2.32, 2.23, 32.82], [3.57, 0.07, 32.85], [4.77, 2.19, 32.08], [6.01, 0.04, 32.09]], "largest_force_eV_per_A": 0.037}, "run_times": ["structure search with the learned potential PET-MAD and D3 (204 atoms): 205 s on 16 vCPUs (AMD EPYC).", "r²SCAN+rVV10 potentials and edges of a bulk crystal in our DFT code (6 atoms): 5 s on 16 vCPUs (AMD EPYC).", "HSE06 band edges of a bulk crystal in our DFT code (6 atoms): 9 s on 16 vCPUs (AMD EPYC).", "r²SCAN+rVV10 relaxation of a slab in our DFT code, 5 runs (96 to 204 atoms): 42 to 949 s each on 16 vCPUs (AMD EPYC, Intel Xeon).", "r²SCAN+rVV10 single point of a slab in our DFT code, 2 runs (204 atoms): 542 to 618 s each on 60 vCPUs (Intel Xeon).", "r²SCAN+rVV10 single point of a slab in our DFT code, 3 runs (96 to 108 atoms): 65 to 245 s each on 16 vCPUs (AMD EPYC, Intel Xeon)."]}